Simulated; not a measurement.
{"formula": "Gd3CBr5", "space_group": "P-1", "property": "orbital make-up of the electronic states", "method": {"name": "r²SCAN+rVV10, with Löwdin's projections of the states", "program": "our DFT code", "known_error": "In our tests on 61 crystals, our DFT code and VASP agreed within 0.05 eV on a centre and 1 point on a share nine times in ten, but another choice of orbitals often changes a share by 10 to 60% of itself, and typically moves a centre by 0.1 eV, or by 0.3 for an early metal's d and 0.7 for a metal's p."}, "notes": ["Our DFT code projects the states on free atoms' orbitals, made orthogonal by Löwdin's method, and our own script averages over energy, so counts and shares are approximate.", "A shell's centre is the mean energy of the middle 80% of its filled states, over all its element's atoms, and its marks are the means around their 10% and 90% points. Its count includes its share of the bonds, so a formally empty shell has one too.", "r²SCAN puts Gd's filled 4f states about 3 eV too high, and its empty ones too low.", "Energies are from the valence-band top, and states are counted down to −12 eV, or −17 for Gd 5d, C 2p and Br 4p. A shell may have gaps between its marks, so its centre is a mean and needn't be a level. Weight in a distant band can pull a mark far out, and the centre too.", "The shares of the highest filled and the lowest empty state are means over any states that are degenerate with them. Those within 0.3 eV can differ, since a flatter band nearby can outweigh that state.", "The rest of the states lies in shells that aren't named, such as most elements' outer s, or in no orbital, as between the atoms. Most metals' empty p shells aren't projected on, so their neighbours' counts and shares take in part of that weight.", "The d shell of Gd is wide enough to take in part of the neighbours' states, so its weight in the filled states can be too high.", "These states are calculated without spin–orbit coupling, which would split Br 4p and Gd 4f.", "The remaining notes are on the crystal's structure and ground state.", "r²SCAN+rVV10 can choose the wrong magnetic order, or give one to a crystal that really has none."], "caution": "The crystal's structure or ground state is in some doubt; see the notes after the results.", "structure": {"cell": {"a": 7.301, "b": 8.792, "c": 8.853, "alpha": 108.08, "beta": 97.12, "gamma": 105.46}, "sites": [["Gd", "2i", 0.0241, 0.2172, 0.4191], ["Gd", "2i", 0.1107, 0.5443, 0.2673], ["Gd", "2i", 0.3972, 0.6535, 0.6997], ["C", "2i", 0.0968, 0.5343, 0.5469], ["Br", "2i", 0.094, 0.876, 0.3162], ["Br", "2i", 0.1746, 0.2261, 0.1358], ["Br", "2i", 0.2613, 0.5852, 0.9684], ["Br", "2i", 0.358, 0.9749, 0.7819], ["Br", "2i", 0.4541, 0.3129, 0.5906]], "relaxed_in": "r²SCAN+rVV10", "starting_structure": "a guess, made by putting other elements into another crystal's structure, and relaxing or resizing it with learned potentials"}, "values": {"filled_shells": {"Gd 5d": {"electrons_per_atom": 1.8, "centre_eV": -3.89, "lower_mark_eV": -7.7, "upper_mark_eV": -0.4}, "Gd 4f": {"electrons_per_atom": 7.1, "centre_eV": -6.03, "lower_mark_eV": -6.2, "upper_mark_eV": -5.7}, "C 2p": {"electrons_per_atom": 3.1, "centre_eV": -4.3, "lower_mark_eV": null, "upper_mark_eV": -1.5}, "Br 4p": {"electrons_per_atom": 5.3, "centre_eV": -5.06, "lower_mark_eV": -6.3, "upper_mark_eV": -4.0}}, "shares_within_0.3_eV_of_the_valence_band_top_percent": {"Gd 5d": 87, "Gd 4f": 5, "Br 4p": 4, "C 2p": 1, "the rest": 3}, "shares_within_0.3_eV_of_the_conduction_band_bottom_percent": {"Gd 4f": 56, "Gd 5d": 33, "Br 4p": 6, "the rest": 4}, "shares_of_the_highest_filled_state_percent": {"Gd 5d": 83, "Gd 4f": 9, "Br 4p": 4, "C 2p": 1, "the rest": 3}, "shares_of_the_lowest_empty_state_percent": {"Gd 5d": 53, "Gd 4f": 30, "Br 4p": 11, "C 2p": 1, "the rest": 5}}, "ground_state": {"method": "r²SCAN+rVV10", "program": "our DFT code", "energy_above_hull_meV_per_atom": 0, "magnetic_order": "antiferromagnetic"}, "notes_on_the_results": {"notes": ["Part of C 2p lies far down, among the s bands, which pull its lower mark down to −9.1 eV, so that isn't given as a value.", "The remaining notes are on the crystal's structure and ground state.", "Learned potentials relaxed some other structures of this formula and put them higher, and DFT didn't calculate them, so one may still be lower.", "At its size, the gap in r²SCAN+rVV10 is typically 20 to 40% too narrow, by our tests, and can be under half the real one."]}, "run_times": {"this_property": ["Our DFT code, r²SCAN+rVV10 single point with density of states (18 atoms, 80 k-points, 392-point k-mesh for the density of states, spin-polarised): 6.5 min on 16 vCPUs (AMD EPYC)."]}}